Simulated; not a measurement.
{"title": "Ge (adatom) + Si (top layer) → Ge (top layer) + Si (adatom), on Si(001)-2×1", "sort": "incorporation of an adatom", "process": "epitaxy on Si from the vapour, or its doping, pretreatment or contamination", "equation": "Ge (adatom) + Si (top layer) → Ge (top layer) + Si (adatom)", "surface": "Si(001)-2×1: rows of dimers, eight to a cell. It is clean.", "series": [{"series": "incorporation of an adatom, as the dopant changes (crystal: Si; face: (001)-2×1; cover: none)", "what_changes": "the dopant", "here": "Ge"}, {"series": "incorporation of an adatom, as the strain changes (dopant: Ge; crystal: Si; face: (001)-2×1; cover: none)", "what_changes": "the strain", "here": "none"}, {"series": "incorporation of an adatom, as the top layers change (dopant: Ge; crystal: Si; face: (001)-2×1; cover: none)", "what_changes": "the top layers", "here": "the crystal's own"}], "method": {"slab": "The slab has 7 atomic layers, and was built at the bulk's r²SCAN+rVV10 lattice constants. Its lowest two layers are held, as is the underside's ending of H. The top's reconstruction and cover were chosen, and weren't tested against others. For this record DFT relaxed all but the 64 held atoms of the slab's 145 (GeSi₁₁₂H₃₂), in a periodic cell of 15.37 by 15.37 Å at 90° (2.36 nm²) that is 25 Å high.", "dft": "Plane-wave PAW DFT in our DFT code, with a cutoff of 510 eV (around which the plane waves fade out), the single k-point (0.25, 0.25), Gaussian smearing of 0.02 eV and a dipole correction. Structures were converged on r²SCAN+rVV10's own forces, to 0.03 eV/Å unless a doubt says otherwise, by our optimiser, in which a learned potential only chooses the next point. Each energy is then a single point with a search for lower electronic states, magnetic ones included. The values in HSE06-D3(BJ), rev-vdW-DF2 and RPBE are such single points on r²SCAN+rVV10's structures, and not those methods' own minima or saddles. RPBE has no dispersion term, so can put a state that dispersion binds, as it does a large adsorbed molecule, far too high.", "search": "Where a state's sites or forms were searched, that was done with the potential PET-MAD (PET-MAD-S 1.6, learned from r²SCAN without spin), with D3(BJ) added. DFT relaxed the lowest few, and its lowest is given, passing over any that were seen to have split or swapped atoms. A lower form may exist."}, "known_errors": ["This sort of energy hasn't been checked against measurements.", "On our structures, mostly of non-metals, VASP's single points repeated 133 of r²SCAN+rVV10's barriers to 0.008 eV on average (1% of their mean size), and 159 reaction energies to 0.012 eV (1%). A finer k-mesh moved such values by under 0.01 eV on average (under 1%), and by 0.17 eV at most.", "Energies are electronic ones, extrapolated to no smearing, with no zero-point, thermal or entropy terms and no spin–orbit coupling. They hold for this slab and coverage, and the slab's size wasn't varied for this case."], "values": [{"quantity": "incorporation energy", "definition": "The change in energy as an adatom of Ge and one Si atom of the top layer swap roles, which is negative where that is favoured. Each adatom is in the lowest place that was found near the site. No path between the two was calculated.", "eV": {"r²SCAN+rVV10": 0.02, "HSE06-D3(BJ)": 0.05, "rev-vdW-DF2": 0.05, "RPBE": 0.06}, "agreement": "The slab's 3 methods with dispersion agree on the sign, and span 0.03 eV."}], "notes": ["HSE06-D3(BJ)'s values are less sure, since the program warned of the state “Ge as an adatom” and the state “Ge in the top layer, and the Si atom that it displaced as an adatom nearby” (dispersion reference change)."], "states": {"about": "All of these are r²SCAN+rVV10's, unless a key names another method. An atom's number is its place in the cell, and a bonded neighbour is any atom within about 1.3 times the sum of the covalent radii, which at a saddle can be a mere contact. Bader's charges are left out where their basins were doubtful, and on a slab with covalent bonds between like atoms, where their signs can mislead. Löwdin's are on another scale, and are too positive by the electrons that their orbitals miss, as their mean shows. A slab's gap and edges are those of the whole thin slab at its k-points, surface states and underside included, so they aren't the material's own. Those points omit Γ, so they can overstate even the slab's gap, and serve only to compare states. The dipole is the whole cell's, and is positive where its positive end is on top.", "each": [{"state": "Ge as an adatom", "formula": "GeSi₁₁₂H₃₂", "forms_relaxed_by_dft": 8, "bonded_neighbours_Å": {"Ge145": "Si11 2.44, Si15 2.48, Si27 2.51", "Si11": "Si12 2.40, Si23 2.41, Si27 2.45, Ge145 2.44"}, "loewdin_charges_e": {"Ge145": 0.0, "Si11": 0.11, "mean of all atoms": 0.04}, "gap_eV": {"r²SCAN+rVV10": 0.5, "HSE06-D3(BJ)": 0.84}, "band_edges_from_the_vacuum_eV": {"r²SCAN+rVV10": {"highest_filled": -5.2, "lowest_empty": -4.7}, "HSE06-D3(BJ)": {"highest_filled": -5.33, "lowest_empty": -4.49}}, "dipole_e_Å": -0.26, "positions_Å": "Si11 8.60 7.82 14.98; Si12 10.98 7.70 15.28; Si15 8.41 11.39 15.04; Si23 7.82 5.81 13.90; Si27 7.74 9.61 13.56; Ge145 7.14 9.49 15.99"}, {"state": "Ge in the top layer, and the Si atom that it displaced as an adatom nearby", "formula": "GeSi₁₁₂H₃₂", "forms_relaxed_by_dft": 8, "bonded_neighbours_Å": {"Si145": "Si12 2.36, Si8 2.39, Si24 2.41", "Ge11": "Si23 2.45, Si27 2.46, Si12 2.48"}, "loewdin_charges_e": {"Si145": 0.01, "Ge11": -0.16, "mean of all atoms": 0.04}, "gap_eV": {"r²SCAN+rVV10": 0.52, "HSE06-D3(BJ)": 0.87}, "band_edges_from_the_vacuum_eV": {"r²SCAN+rVV10": {"highest_filled": -5.22, "lowest_empty": -4.71}, "HSE06-D3(BJ)": {"highest_filled": -5.37, "lowest_empty": -4.5}}, "dipole_e_Å": -0.27, "positions_Å": "Si8 10.80 4.00 15.04; Ge11 8.20 7.67 15.40; Si12 10.64 7.53 15.00; Si23 7.70 5.91 13.77; Si24 11.50 5.76 13.55; Si27 7.77 9.49 13.82; Si145 12.04 5.85 15.90"}]}, "run_times": ["relaxations with the learned potential PET-MAD and D3(BJ), 2 runs (145 atoms): 338 to 625 s each on 8 vCPUs (AMD EPYC).", "r²SCAN+rVV10 relaxation in our DFT code, with the learned potential PET-MAD choosing the steps, 16 runs (145 atoms): 60 to 133 s each on 16 vCPUs (AMD EPYC).", "r²SCAN+rVV10 single point in our DFT code, with a search for lower electronic states, 16 runs (145 atoms): 127 to 212 s each on 16 vCPUs (AMD EPYC).", "rev-vdW-DF2 single point in our DFT code, with a search for lower electronic states, 2 runs (145 atoms): 54 to 58 s each on 16 vCPUs (AMD EPYC).", "RPBE single point in our DFT code, with a search for lower electronic states, 2 runs (145 atoms): 45 to 56 s each on 16 vCPUs (AMD EPYC).", "HSE06-D3(BJ) single point in our DFT code, with a search for lower electronic states, 2 runs (145 atoms): 22 to 23 s each on one H200."]}